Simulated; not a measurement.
{"material": "F-43m GaN(110) on Fmmm Rb₂P₃(001)", "family": "junctions of semiconductors and insulators", "design": {"substrate": "Rb2P3", "film": "GaN F-43m", "fit": 1}, "method": "One abrupt interface between two stoichiometric slabs in vacuum, at 0 K, with the film strained to the substrate. Indices are on the axes of each space group's standard setting. Each crystal was relaxed beforehand in r²SCAN+rVV10 in VASP. The learned potential PET-MAD ranked its faces and endings, and with D3 chose the arrangement, and but for magnetic metals and some other magnets set the film's thinning and inner displacements and each slab's far face, which DFT holds as they are. r²SCAN+rVV10 in our DFT code (PAW, 480 eV, dipole correction) relaxed up to 6 Å on each side of the interface, and the same atoms of each slab alone, for up to three pairs of endings. The values are those of the pair with the highest work of separation less the cost of its two cuts, which is the potential's less what the bare slabs gain in DFT. Band edges are those of the unstrained bulk crystals in HSE06, plus any spin–orbit shift from r²SCAN in VASP, lined up by the atoms' potentials in each slab's middle, and followed to the interface along any field there.", "check_against_measurements": {"summary": "The valence offsets were compared with published measurements on 103 pairs, whatever face was measured, and the conduction offsets on 40, many of them derived from measured gaps. They were 0.91 and 0.93 eV off (root mean square). Half of the valence offsets were within 0.38 eV, but 19 missed by over 1 eV, and the worst by 3.9 eV. Sorted afterwards, those with a face that is said to be made neutral by a partly filled plane, or with a warning of a field, did no better than predicting no change, and those with a gap of over 6 eV were about 1.2 eV off. The work and the dipole are unchecked. About a fifth of the library was added after this comparison: most of its magnets, ordered alloys and semimetals, every crystal of over 24 atoms, and those with Pr, Nd or a noble gas.", "properties": {"valence offset": {"bar": "missed, with a mean error in a change of 0.92 eV, against a bar of 0.35 and 1.76 for predicting no change", "least_change_taken_as_resolved": "0.95 eV"}, "conduction offset": {"bar": "missed, with a mean error in a change of 0.70 eV, against a bar of 0.35 and 1.42 for predicting no change", "least_change_taken_as_resolved": "0.95 eV"}}}, "known_limit": "Our DFT code often warns that a k-mesh, which is shifted off Γ, lacks the crystal's symmetry. For 107 bulk crystals with that warning, the HSE06 gaps were within 0.1 eV of VASP's. Its effect on the slabs is untested.", "warnings": ["Nothing tests how far the two crystals would react in time, or whether this interface could be grown. Other faces, endings or oxygen contents can give very different values."], "caution": "Some of these results are doubtful; see the notes after them.", "substrate": {"formula": "Rb2P3", "space_group": "Fmmm", "lattice_lengths_A": [8.96, 9.588, 14.57], "face": "(001)", "cells_in_the_ending": 1, "outer_planes_before_relaxing": "Rb, P at 1.5 Å, P₂ at 2.6 Å (the cut goes through a plane of Rb₂, and leaves it partly filled, with Rb)", "on_the_relaxed_bare_face": "each element's outermost atom lies at a depth of 0.0 Å for Rb and 1.1 Å for P", "hse06_gap_eV": 1.36, "r2scan_rvv10_gap_without_spin_orbit_coupling_eV": 0.94, "spin_orbit_coupling_included": true, "bare_ionisation_energy_eV": 1.48, "bare_electron_affinity_eV": 0.12}, "film": {"formula": "GaN", "space_group": "F-43m", "lattice_lengths_A": [4.497, 4.497, 4.497], "face": "(110)", "cells_in_the_ending": 1, "outer_planes_before_relaxing": "GaN, GaN at 1.6 Å", "on_the_relaxed_bare_face": "each element's outermost atom lies at a depth of 0.0 Å for N and 0.2 Å for Ga", "note": "The lattice lengths are the unstrained crystal's, and the bare levels the strained film's.", "hse06_gap_eV": 3.0, "r2scan_rvv10_gap_without_spin_orbit_coupling_eV": 2.14, "spin_orbit_coupling_included": true, "bare_ionisation_energy_eV": 6.66, "bare_electron_affinity_eV": 3.65}, "fit": "6 cells of GaN(110) on 2 of Rb₂P₃(001), with [001] along [100], in 85.9 Å² and 224 atoms; the film is strained by +0.5% and −0.4% in the plane and +0.2% along its normal", "values": {"valence_offset_eV": -2.95, "conduction_offset_eV": -1.3, "work_of_separation_J_per_m2": 0.33, "shortest_distance_across_A": 2.87, "interface_dipole_eV": 2.23, "alignment": "staggered (type II), with the lower conduction edge in GaN and the higher valence edge in Rb₂P₃"}, "standard_errors": {"valence_offset_eV": 0.2, "conduction_offset_eV": 0.2, "interface_dipole_eV": 0.2}, "definitions": {"valence_offset_eV": "The film's valence edge less the substrate's.", "conduction_offset_eV": "The film's conduction edge less the substrate's.", "work_of_separation_J_per_m2": "The energy to part the interface into two relaxed slabs, with the film still strained.", "shortest_distance_across_A": "The shortest distance between an atom of the substrate and one of the film.", "interface_dipole_eV": "How far joining raises the film's levels against the substrate's, from where a common vacuum level puts them.", "standard_errors": "Rough allowances for tied endings, a field in a slab, charge in r²SCAN's bands or a semimetal's gap on the k-mesh. They aren't statistical, and leave out the method's own error."}, "search": ["the learned potential PET-MAD, with D3's dispersion, relaxed 32 placings, and has a work of separation of 0.57 J/m² for this one", "Rb₂P₃ ends, before relaxing and in one cell of its face, in Rb, P at 1.5 Å, P₂ at 2.6 Å (the cut goes through a plane of Rb₂, and leaves it partly filled, with Rb)", "GaN ends, before relaxing and in one cell of its face, in GaN, GaN at 1.6 Å"], "other_endings": [], "bonding": "shortest distance across 2.87 Å (N–Rb, the film's atom first); contacts within 1.17 times their covalent radii and 0.7 Å of both atoms' shortest: N–Rb 3.5 per nm² at 2.87–3.10 Å, Ga–Rb 2.3 per nm² at 3.41–3.65 Å", "structure": {"cell_A": [[-6.118, 6.547, 0.0], [-7.006, -6.547, 0.0], [0.0, 0.0, 64.0]], "symbols": "Rb P P P Rb Rb P P P Rb Rb P P P Rb Rb P P P Rb Rb P P P Rb Rb P P P Rb Rb P P P Rb Rb P P P Rb Rb P P P Rb Rb P P P Rb Rb P P P Rb Rb P P P Rb Rb P P P Rb Rb P P P Rb Rb P P P Rb Rb P P P Rb Ga N Ga N Ga N Ga N Ga N Ga N Ga N Ga N Ga N Ga N Ga N Ga N Ga N Ga N Ga N Ga N Ga N Ga N Ga N Ga N Ga N Ga N Ga N Ga N Ga N Ga N Ga N Ga N Ga N Ga N Ga N Ga N Ga N Ga N Ga N Ga N Ga N Ga N Ga N Ga N Ga N Ga N Ga N Ga N Ga N Ga N Ga N Ga N Ga N Ga N Ga N Ga N Ga N Ga N Ga N Ga N Ga N Ga N Ga N Ga N Ga N Ga N Ga N Ga N Ga N Ga N Ga N Ga N Ga N Ga N Ga N Ga N", "substrate_atoms": 80, "positions_from_the_learned_potential_A": [[-9.84, 0.02, 7.63], [-7.0, -6.54, 8.89], [-1.28, 1.33, 9.99], [-11.84, -1.32, 9.98], [-4.62, 1.9, 11.06], [-8.5, -1.89, 11.05], [-11.83, -1.33, 12.13], [-1.29, 1.33, 12.14], [-0.0, 0.0, 13.23], [-6.34, 3.27, 14.71], [-3.28, 0.0, 14.71], [-10.06, -3.27, 16.19], [-4.32, 4.63, 17.28], [-1.79, 1.92, 17.28], [-8.09, -1.43, 18.35], [-5.03, 1.43, 18.35], [-1.79, 1.92, 19.43], [-11.33, -1.92, 19.43], [-10.06, -3.27, 20.52], [-9.84, 0.0, 22.0], [-6.34, 3.27, 22.0], [-13.12, -0.0, 23.48], [-1.27, 1.35, 24.57], [-11.86, -1.35, 24.57], [-4.59, 1.84, 25.64], [-8.53, -1.84, 25.64], [-11.86, -1.35, 26.71], [-1.27, 1.35, 26.71], [-0.0, 0.0, 27.8], [-6.34, 3.27, 29.28], [-3.28, 0.0, 29.28], [-10.06, -3.27, 30.76], [-4.34, 4.61, 31.85], [-8.78, -4.59, 31.88], [-8.12, -1.35, 32.98], [-5.02, 1.39, 33.03], [-8.79, -4.56, 34.02], [-4.33, 4.61, 33.99], [-3.08, 3.28, 35.1], [-6.4, 3.51, 36.63], [-3.28, 0.02, 7.63], [-6.56, 0.01, 8.89], [-7.84, 1.33, 9.99], [-5.28, -1.32, 9.98], [-5.07, -4.65, 11.06], [-8.05, 4.66, 11.05], [-5.27, -1.33, 12.13], [-7.85, 1.33, 12.14], [-6.56, 0.0, 13.23], [-6.78, -3.27, 14.71], [-9.84, 0.0, 14.71], [-9.62, 3.27, 16.19], [-4.77, -1.92, 17.28], [-8.35, 1.92, 17.28], [-7.65, 5.12, 18.35], [-11.59, 1.43, 18.35], [-8.35, 1.92, 19.43], [-4.77, -1.92, 19.43], [-3.5, -3.27, 20.52], [-3.28, -0.0, 22.0], [-6.78, -3.27, 22.0], [-6.56, -0.0, 23.48], [-7.83, 1.35, 24.57], [-5.3, -1.35, 24.57], [-11.15, 1.84, 25.64], [-8.09, 4.7, 25.64], [-5.3, -1.35, 26.71], [-7.83, 1.35, 26.71], [-6.56, 0.0, 27.8], [-6.78, -3.27, 29.28], [-9.84, 0.0, 29.28], [-9.62, 3.27, 30.76], [-4.79, -1.94, 31.85], [-8.34, 1.95, 31.88], [-1.54, -1.35, 33.01], [-11.59, 1.39, 33.07], [-8.35, 1.97, 34.02], [-4.75, -1.91, 33.99], [-3.51, -3.25, 35.1], [-6.91, -2.74, 36.52], [-5.31, 4.7, 56.15], [-7.08, 4.26, 56.37], [-9.48, -2.54, 54.82], [-4.39, 3.71, 54.78], [-5.17, 4.55, 53.16], [-11.77, -0.09, 53.19], [-9.47, -2.55, 51.6], [-4.4, 3.72, 51.6], [-5.16, 4.54, 50.0], [-11.76, -0.1, 50.0], [-4.8, 1.81, 48.41], [-4.4, 3.72, 48.41], [-5.16, 4.54, 46.82], [-7.09, 4.27, 46.82], [-9.47, -2.55, 45.22], [-4.4, 3.72, 45.22], [-5.16, 4.54, 43.65], [-11.76, -0.1, 43.64], [-9.48, -2.54, 42.08], [-4.41, 3.72, 42.04], [-5.19, 4.55, 40.44], [-11.76, -0.11, 40.45], [-9.66, -2.39, 39.09], [-4.43, 3.7, 38.84], [-2.25, 1.42, 56.15], [-4.03, 0.98, 56.37], [-6.42, -5.81, 54.82], [-1.33, 0.44, 54.78], [-2.11, 1.27, 53.16], [-8.71, -3.37, 53.19], [-6.41, -5.83, 51.6], [-1.34, 0.45, 51.6], [-2.1, 1.27, 50.0], [-8.71, -3.37, 50.0], [-1.74, -1.46, 48.41], [-1.34, 0.45, 48.41], [-2.1, 1.27, 46.82], [-4.04, 0.99, 46.82], [-6.41, -5.83, 45.22], [-1.34, 0.45, 45.22], [-2.1, 1.27, 43.64], [-8.71, -3.37, 43.63], [-6.41, -5.82, 42.08], [-1.34, 0.45, 42.04], [-2.1, 1.29, 40.44], [-8.71, -3.37, 40.43], [-6.56, -5.68, 39.12], [-1.34, 0.47, 38.82], [-7.65, 2.51, 56.15], [-9.42, 2.07, 56.37], [-4.81, 1.82, 54.82], [-6.73, 1.53, 54.78], [-7.5, 2.36, 53.16], [-7.1, 4.27, 53.19], [-4.8, 1.81, 51.6], [-6.73, 1.54, 51.6], [-7.5, 2.36, 50.0], [-7.09, 4.27, 50.0], [-7.14, -0.37, 48.41], [-6.73, 1.54, 48.41], [-7.5, 2.36, 46.82], [-9.43, 2.08, 46.82], [-4.8, 1.81, 45.22], [-6.73, 1.54, 45.22], [-7.5, 2.36, 43.64], [-7.09, 4.26, 43.63], [-4.81, 1.82, 42.1], [-6.74, 1.55, 42.03], [-7.51, 2.38, 40.43], [-7.11, 4.28, 40.43], [-4.92, 1.94, 39.16], [-6.71, 1.55, 38.82], [-4.59, -0.76, 56.15], [-6.36, -1.2, 56.37], [-1.75, -1.45, 54.82], [-3.67, -1.74, 54.78], [-4.44, -0.91, 53.16], [-4.04, 1.0, 53.19], [-1.74, -1.46, 51.6], [-3.67, -1.73, 51.6], [-4.44, -0.92, 50.0], [-4.04, 0.99, 50.0], [-4.08, -3.64, 48.41], [-3.67, -1.73, 48.41], [-4.44, -0.92, 46.82], [-6.37, -1.19, 46.82], [-1.74, -1.46, 45.22], [-3.67, -1.73, 45.22], [-4.44, -0.92, 43.65], [-4.03, 0.99, 43.64], [-1.75, -1.45, 42.08], [-3.68, -1.74, 42.04], [-4.46, -0.92, 40.45], [-4.01, 0.97, 40.49], [-1.95, -1.25, 39.12], [-3.71, -1.73, 38.84], [-9.98, 0.33, 56.15], [-11.76, -0.11, 56.37], [-7.15, -0.36, 54.82], [-9.06, -0.65, 54.78], [-9.84, 0.18, 53.16], [-9.44, 2.09, 53.19], [-7.14, -0.37, 51.6], [-9.07, -0.64, 51.6], [-9.83, 0.18, 50.0], [-9.43, 2.08, 50.0], [-9.47, -2.55, 48.41], [-9.07, -0.64, 48.41], [-9.83, 0.18, 46.82], [-11.76, -0.1, 46.82], [-7.14, -0.37, 45.22], [-9.07, -0.64, 45.22], [-9.83, 0.17, 43.64], [-9.43, 2.08, 43.63], [-7.15, -0.36, 42.08], [-9.08, -0.64, 42.03], [-9.84, 0.18, 40.41], [-9.42, 2.07, 40.44], [-7.3, -0.18, 39.12], [-9.05, -0.66, 38.81], [-6.92, -2.94, 56.15], [-8.7, -3.38, 56.37], [-4.09, -3.63, 54.82], [-6.0, -3.92, 54.78], [-6.78, -3.09, 53.16], [-6.38, -1.18, 53.19], [-4.08, -3.64, 51.6], [-6.01, -3.92, 51.6], [-6.77, -3.1, 50.0], [-6.37, -1.19, 50.0], [-6.41, -5.83, 48.41], [-6.01, -3.92, 48.41], [-6.77, -3.1, 46.82], [-8.71, -3.37, 46.82], [-4.08, -3.64, 45.22], [-6.01, -3.92, 45.22], [-6.77, -3.1, 43.64], [-6.37, -1.19, 43.63], [-4.08, -3.64, 42.08], [-6.02, -3.91, 42.03], [-6.8, -3.08, 40.44], [-6.38, -1.19, 40.45], [-4.22, -3.49, 39.09], [-6.0, -3.93, 38.85]], "relaxed_positions_A": [[-9.84, 0.02, 7.63], [-7.0, -6.54, 8.89], [-1.28, 1.33, 9.99], [-11.84, -1.32, 9.98], [-4.62, 1.9, 11.06], [-8.5, -1.89, 11.05], [-11.83, -1.33, 12.13], [-1.29, 1.33, 12.14], [0.0, 0.0, 13.23], [-6.34, 3.27, 14.71], [-3.28, 0.0, 14.71], [-10.06, -3.27, 16.19], [-4.32, 4.63, 17.28], [-1.79, 1.92, 17.28], [-8.09, -1.43, 18.35], [-5.03, 1.43, 18.35], [-1.79, 1.92, 19.43], [-11.33, -1.92, 19.43], [-10.06, -3.27, 20.52], [-9.84, 0.0, 22.0], [-6.34, 3.27, 22.0], [-13.12, 0.0, 23.48], [-1.27, 1.35, 24.57], [-11.86, -1.35, 24.57], [-4.59, 1.84, 25.64], [-8.53, -1.84, 25.64], [-11.86, -1.35, 26.71], [-1.27, 1.35, 26.71], [0.0, 0.0, 27.8], [-6.34, 3.27, 29.28], [-3.28, 0.0, 29.28], [-10.06, -3.27, 30.76], [-4.35, 4.6, 31.88], [-8.77, -4.6, 31.88], [-8.13, -1.39, 32.94], [-5.0, 1.41, 32.99], [-8.78, -4.62, 34.03], [-4.28, 4.65, 34.02], [-3.08, 3.24, 35.13], [-6.36, 3.45, 36.4], [-3.28, 0.02, 7.63], [-6.56, 0.01, 8.89], [-7.84, 1.33, 9.99], [-5.28, -1.32, 9.98], [-5.07, -4.65, 11.06], [-8.05, 4.66, 11.05], [-5.27, -1.33, 12.13], [-7.85, 1.33, 12.14], [-6.56, 0.0, 13.23], [-6.78, -3.27, 14.71], [-9.84, 0.0, 14.71], [-9.62, 3.27, 16.19], [-4.77, -1.92, 17.28], [-8.35, 1.92, 17.28], [-7.65, 5.12, 18.35], [-11.59, 1.43, 18.35], [-8.35, 1.92, 19.43], [-4.77, -1.92, 19.43], [-3.5, -3.27, 20.52], [-3.28, 0.0, 22.0], [-6.78, -3.27, 22.0], [-6.56, 0.0, 23.48], [-7.83, 1.35, 24.57], [-5.3, -1.35, 24.57], [-11.15, 1.84, 25.64], [-8.09, 4.7, 25.64], [-5.3, -1.35, 26.71], [-7.83, 1.35, 26.71], [-6.56, 0.0, 27.8], [-6.78, -3.27, 29.28], [-9.84, 0.0, 29.28], [-9.62, 3.27, 30.76], [-4.79, -1.94, 31.87], [-8.34, 1.94, 31.88], [-1.54, -1.39, 32.96], [-11.56, 1.41, 33.03], [-8.35, 1.92, 34.03], [-4.71, -1.87, 34.01], [-3.48, -3.25, 35.14], [-6.87, -2.86, 36.31], [-5.33, 4.71, 56.14], [-7.1, 4.27, 56.36], [-9.5, -2.53, 54.81], [-4.41, 3.72, 54.77], [-5.18, 4.56, 53.15], [-11.79, -0.08, 53.18], [-9.49, -2.54, 51.59], [-4.41, 3.73, 51.59], [-5.18, 4.55, 49.99], [-11.78, -0.09, 49.99], [-4.82, 1.82, 48.4], [-4.41, 3.73, 48.4], [-5.18, 4.55, 46.81], [-7.11, 4.28, 46.81], [-9.49, -2.54, 45.21], [-4.41, 3.73, 45.21], [-5.18, 4.55, 43.63], [-11.78, -0.09, 43.63], [-9.49, -2.54, 42.04], [-4.42, 3.73, 42.03], [-5.2, 4.55, 40.41], [-11.76, -0.11, 40.45], [-9.66, -2.39, 39.0], [-4.44, 3.71, 38.84], [-2.27, 1.43, 56.14], [-4.04, 0.99, 56.36], [-6.44, -5.8, 54.81], [-1.35, 0.45, 54.77], [-2.13, 1.28, 53.15], [-8.73, -3.36, 53.18], [-6.43, -5.82, 51.59], [-1.35, 0.46, 51.59], [-2.12, 1.28, 49.99], [-8.72, -3.36, 49.99], [-1.76, -1.45, 48.4], [-1.35, 0.46, 48.4], [-2.12, 1.28, 46.81], [-4.05, 1.0, 46.81], [-6.43, -5.82, 45.21], [-1.35, 0.46, 45.21], [-2.12, 1.28, 43.62], [-8.72, -3.36, 43.62], [-6.43, -5.81, 42.06], [-1.35, 0.46, 42.04], [-2.11, 1.29, 40.41], [-8.73, -3.36, 40.41], [-6.56, -5.68, 39.07], [-1.34, 0.46, 38.83], [-7.66, 2.52, 56.14], [-9.44, 2.08, 56.36], [-4.83, 1.83, 54.81], [-6.74, 1.54, 54.77], [-7.52, 2.37, 53.15], [-7.12, 4.28, 53.18], [-4.82, 1.82, 51.59], [-6.75, 1.55, 51.59], [-7.51, 2.37, 49.99], [-7.11, 4.28, 49.99], [-7.15, -0.36, 48.4], [-6.75, 1.55, 48.4], [-7.51, 2.37, 46.81], [-9.45, 2.09, 46.81], [-4.82, 1.82, 45.21], [-6.75, 1.55, 45.21], [-7.51, 2.37, 43.62], [-7.11, 4.27, 43.63], [-4.82, 1.83, 42.07], [-6.75, 1.55, 42.03], [-7.52, 2.39, 40.4], [-7.12, 4.28, 40.43], [-4.92, 1.94, 39.1], [-6.72, 1.55, 38.82], [-4.6, -0.75, 56.14], [-6.38, -1.19, 56.36], [-1.77, -1.44, 54.81], [-3.68, -1.73, 54.77], [-4.46, -0.9, 53.15], [-4.06, 1.01, 53.18], [-1.76, -1.45, 51.59], [-3.69, -1.72, 51.59], [-4.45, -0.91, 49.99], [-4.05, 1.0, 49.99], [-4.09, -3.63, 48.4], [-3.69, -1.72, 48.4], [-4.45, -0.91, 46.81], [-6.39, -1.18, 46.81], [-1.76, -1.45, 45.21], [-3.69, -1.72, 45.21], [-4.45, -0.91, 43.63], [-4.05, 1.0, 43.63], [-1.76, -1.44, 42.06], [-3.69, -1.73, 42.04], [-4.47, -0.91, 40.42], [-4.03, 0.98, 40.47], [-1.94, -1.27, 39.06], [-3.71, -1.72, 38.84], [-10.0, 0.34, 56.14], [-11.77, -0.1, 56.36], [-7.16, -0.35, 54.81], [-9.08, -0.64, 54.77], [-9.86, 0.19, 53.15], [-9.45, 2.1, 53.18], [-7.15, -0.36, 51.59], [-9.08, -0.63, 51.59], [-9.85, 0.19, 49.99], [-9.45, 2.09, 49.99], [-9.49, -2.54, 48.4], [-9.08, -0.63, 48.4], [-9.85, 0.19, 46.81], [-11.78, -0.09, 46.81], [-7.15, -0.36, 45.21], [-9.08, -0.63, 45.21], [-9.85, 0.18, 43.62], [-9.44, 2.09, 43.62], [-7.16, -0.35, 42.06], [-9.09, -0.63, 42.03], [-9.85, 0.19, 40.4], [-9.43, 2.08, 40.42], [-7.3, -0.19, 39.06], [-9.07, -0.65, 38.82], [-6.94, -2.93, 56.14], [-8.71, -3.37, 56.36], [-4.1, -3.62, 54.81], [-6.02, -3.91, 54.77], [-6.8, -3.08, 53.15], [-6.39, -1.17, 53.18], [-4.09, -3.63, 51.59], [-6.02, -3.91, 51.59], [-6.79, -3.09, 49.99], [-6.39, -1.18, 49.99], [-6.43, -5.82, 48.4], [-6.02, -3.91, 48.4], [-6.79, -3.09, 46.81], [-8.72, -3.36, 46.81], [-4.09, -3.63, 45.21], [-6.02, -3.91, 45.21], [-6.79, -3.09, 43.62], [-6.38, -1.18, 43.63], [-4.1, -3.63, 42.04], [-6.03, -3.9, 42.02], [-6.8, -3.08, 40.4], [-6.38, -1.18, 40.44], [-4.21, -3.49, 39.01], [-6.01, -3.92, 38.84]], "largest_force_eV_per_A": 0.025}, "notes_on_the_results": {"warnings": ["Rb₂P₃'s bare levels, and so the dipole, are those of its partly filled plane, and may be far from a real surface's. So may the line-up, where the crystals hardly bond.", "In r²SCAN's narrower gaps the two crystals' bands overlap, so charge that passes between them may make the offsets too small."]}, "run_times": ["structure search with the learned potential PET-MAD and D3 (224 atoms): 670 s on 16 vCPUs (AMD EPYC).", "r²SCAN+rVV10 potentials and edges of a bulk crystal in our DFT code, 2 runs (2 to 10 atoms): 6 to 9 s each on 16 vCPUs (AMD EPYC, Intel Xeon).", "HSE06 band edges of a bulk crystal in our DFT code, 2 runs (2 to 10 atoms): 4 to 11 s each on 16 vCPUs (AMD EPYC).", "r²SCAN+rVV10 relaxation of a slab in our DFT code, 3 runs (80 to 224 atoms): 125 to 1,139 s each on 16 vCPUs (Intel Xeon).", "r²SCAN+rVV10 single point of a slab in our DFT code, 3 runs (80 to 224 atoms): 83 to 246 s each on 16 vCPUs (AMD EPYC, Intel Xeon)."]}